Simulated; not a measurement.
{"formula": "La2RhGa10", "space_group": "I4/mmm", "property": "orbital make-up of the electronic states", "method": {"name": "r²SCAN, with Löwdin's projections of the states", "program": "our DFT code", "known_error": "In our tests on 61 crystals, our DFT code and VASP agreed within 0.05 eV on a centre and 1 point on a share nine times in ten, but another choice of orbitals often changes a share by 10 to 60% of itself, and typically moves a centre by 0.1 eV, or by 0.3 for an early metal's d and 0.7 for a metal's p."}, "notes": ["Our DFT code projects the states on free atoms' orbitals, made orthogonal by Löwdin's method, and our own script averages over energy, so counts and shares are approximate.", "A shell's centre is the mean energy of the middle 80% of its filled states, over all its element's atoms, and its marks are the means around their 10% and 90% points. Its count includes its share of the bonds, so a formally empty shell has one too.", "Energies are from the Fermi level, and states are counted down to −12 eV, or −17 for La 5d, Ga 4s and Ga 4p. A shell may have gaps between its marks, so its centre is a mean and needn't be a level. Weight in a distant band can pull a mark far out, and the centre too.", "Densities of states are of both spins, and are converged to about 5%, except beside narrow peaks and in dips. Those at the Fermi level are averaged over about 0.1 eV, so beside a steep edge they take in its tail.", "The rest of the states lies in shells that aren't named, such as most elements' outer s, or in no orbital, as between the atoms. Most metals' empty p shells aren't projected on, so their neighbours' counts and shares take in part of that weight.", "The d shell of La is wide enough to take in part of the neighbours' states, so its weight in the filled states and at the Fermi level can be too high.", "The f shell of La is empty in the free atom, so its count is mixed in from other states, and its weight in the filled states and at the Fermi level depends much on the projection."], "values": {"filled_shells": {"La 5d": {"electrons_per_atom": 2.1, "centre_eV": -2.7, "lower_mark_eV": -7.5, "upper_mark_eV": -0.6}, "La 4f": {"electrons_per_atom": 0.2, "centre_eV": -1.36, "lower_mark_eV": -4.7, "upper_mark_eV": -0.2}, "Rh 4d": {"electrons_per_atom": 8.4, "centre_eV": -2.68, "lower_mark_eV": -4.7, "upper_mark_eV": -1.2}, "Ga 4s": {"electrons_per_atom": 1.0, "centre_eV": -6.81, "lower_mark_eV": -9.9, "upper_mark_eV": -2.5}, "Ga 4p": {"electrons_per_atom": 2.0, "centre_eV": -3.59, "lower_mark_eV": -8.3, "upper_mark_eV": -0.8}}, "states_at_the_fermi_level_per_eV_per_atom": 0.29, "mean_states_per_eV_per_atom_in_ranges_from_the_fermi_level": {"−1.5 to 0 eV": 0.4, "−0.3 to 0 eV": 0.3, "0 to 0.3 eV": 0.24, "0 to 1.5 eV": 0.42}, "shares_at_the_fermi_level_percent": {"Ga 4p": 56, "La 5d": 16, "Ga 4s": 12, "La 4f": 7, "Rh 4d": 6, "the rest": 3}, "states_at_the_fermi_level_per_eV_per_atom_of_its_element": {"La 5d": 0.3, "La 4f": 0.12, "Rh 4d": 0.22, "Ga 4s": 0.047, "Ga 4p": 0.21}}, "structure": {"cell": {"a": 4.357, "c": 26.539}, "sites": [["La", "4e", 0, 0, 0.1432], ["Rh", "2a", 0, 0, 0], ["Ga", "4d", 0, 0.5, 0.25], ["Ga", "4e", 0, 0, 0.3028], ["Ga", "4e", 0, 0, 0.3948], ["Ga", "8g", 0, 0.5, 0.0495]], "relaxed_in": "r²SCAN", "starting_structure": "a guess, made by putting other elements into another crystal's structure, and relaxing or resizing it with learned potentials"}, "ground_state": {"method": "r²SCAN", "program": "our DFT code", "energy_above_hull_meV_per_atom": 0, "magnetic_order": "none"}, "notes_on_the_results": {"notes": ["Within 1.5 eV of the Fermi level the density of states, per eV and atom and averaged over about 0.1 eV, is highest (0.91) at the upper end of that range. Within 1.5 eV of the Fermi level it is lowest (0.15) at +0.30 eV."]}, "run_times": {"this_property": ["Our DFT code, r²SCAN single point with density of states (13 atoms, 8×8×8 k-mesh, 15×15×15 k-mesh for the density of states): 46 s on 16 vCPUs (AMD EPYC)."]}}